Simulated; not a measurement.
{"formula": "Ra6EuCl2F12", "space_group": "P-6", "property": "orbital make-up of the electronic states", "method": {"name": "r²SCAN, with Löwdin's projections of the states", "program": "our DFT code", "known_error": "In our tests on 61 crystals, our DFT code and VASP agreed within 0.05 eV on a centre and 1 point on a share nine times in ten, but another choice of orbitals often changes a share by 10 to 60% of itself, and typically moves a centre by 0.1 eV, or by 0.3 for an early metal's d and 0.7 for a metal's p."}, "notes": ["Our DFT code projects the states on free atoms' orbitals, made orthogonal by Löwdin's method, and our own script averages over energy, so counts and shares are approximate.", "A shell's centre is the mean energy of the middle 80% of its filled states, over all its element's atoms, and its marks are the means around their 10% and 90% points. Its count includes its share of the bonds, so a formally empty shell has one too.", "What a shell has below the lowest energy that is counted, as in the 2s bands of N, O and F, is left out, so its count can be short.", "Energies are from the valence-band top, and states are counted down to −12 eV. A shell may have gaps between its marks, so its centre is a mean and needn't be a level. Weight in a distant band can pull a mark far out, and the centre too.", "The shares of the highest filled and the lowest empty state are means over any states that are degenerate with them. Those within 0.3 eV can differ, since a flatter band nearby can outweigh that state.", "The empty d shell of Ra is projected on for the shares, and not for the counts.", "The d shells of Ra and Eu are wide enough to take in part of the neighbours' states, so their weight in the filled states can be too high.", "These states are calculated without spin–orbit coupling, which would split Eu 4f.", "The remaining notes are on the crystal's structure and ground state.", "Nearly all the compounds of Ra from which the hull is built are copies of like elements' compounds, so a missing competing phase is likelier than usual.", "r²SCAN can make the volume of a compound of divalent Eu 5% too small.", "r²SCAN puts europium's filled 4f states too high, so the real gap may be much wider than r²SCAN's.", "With spin–orbit coupling a gap in r²SCAN is usually too narrow, so it needn't be nearer the real one than the gap without.", "r²SCAN can choose the wrong magnetic order, or give one to a crystal that really has none."], "caution": "Some of these results are doubtful; see the notes after them.", "structure": {"cell": {"a": 10.816, "c": 4.267}, "sites": [["Ra", "3j", 0.4027, 0.1094, 0], ["Ra", "3k", 0.1109, 0.7146, 0.5], ["Eu", "1a", 0, 0, 0], ["Cl", "1c", "1/3", "2/3", 0], ["Cl", "1f", "2/3", "1/3", 0.5], ["F", "3j", 0.1173, 0.2554, 0], ["F", "3j", 0.4333, 0.3731, 0], ["F", "3k", 0.0506, 0.4339, 0.5], ["F", "3k", 0.2036, 0.1078, 0.5]], "relaxed_in": "r²SCAN", "starting_structure": "a guess, made by putting other elements into another crystal's structure, with its cell estimated from like compounds, by learned potentials and a fit to DFT's volumes"}, "values": {"filled_shells": {"Eu 5d": {"electrons_per_atom": 0.6, "centre_eV": -7.1, "lower_mark_eV": -7.6, "upper_mark_eV": -5.6}, "Eu 4f": {"electrons_per_atom": 7.0, "centre_eV": -0.04, "lower_mark_eV": -0.1, "upper_mark_eV": 0.0}, "Cl 3p": {"electrons_per_atom": 5.7, "centre_eV": -5.68, "lower_mark_eV": -6.5, "upper_mark_eV": -5.5}, "F 2p": {"electrons_per_atom": 5.6, "centre_eV": -6.74, "lower_mark_eV": -7.5, "upper_mark_eV": -6.1}}, "shares_within_0.3_eV_of_the_valence_band_top_percent": {"Eu 4f": 99}, "shares_within_0.3_eV_of_the_conduction_band_bottom_percent": {"Ra 6d": 14, "Eu 5d": 2, "F 2p": 1, "the rest": 82}, "shares_of_the_highest_filled_state_percent": {"Eu 4f": 97, "Eu 5d": 1, "F 2p": 1}, "shares_of_the_lowest_empty_state_percent": {"Ra 6d": 10, "Eu 5d": 3, "Eu 4f": 1, "the rest": 86}, "other_spins_edge_below_the_valence_band_top_eV": 5.38, "other_spins_edge_above_the_conduction_band_bottom_eV": 0.07, "top_and_bottom_have_opposite_spins": false}, "ground_state": {"method": "r²SCAN", "program": "our DFT code", "energy_above_hull_meV_per_atom": 16, "magnetic_order": "ferromagnetic", "kind_of_order_is_decided_in_this_method": false}, "notes_on_the_results": {"notes": ["The rest of the states lies in shells that aren't named, such as most elements' outer s, or in no orbital, as between the atoms. At the conduction-band bottom it is so large that the named shells are a poor description. Most metals' empty p shells aren't projected on, so their neighbours' counts and shares take in part of that weight.", "The remaining notes are on the crystal's structure and ground state.", "The magnetic order is undecided, since the lowest states are too close to rank with confidence."]}, "run_times": {"this_property": ["Our DFT code, r²SCAN single point with density of states, 2 runs (21 atoms, 54 k-points, 468-point k-mesh for the density of states, spin-polarised): 83 s to 3.9 min each on 16 vCPUs.", "Of these, the runs added for the analysis of the shells (methods run: r²SCAN) used 63 vCPU-minutes.", "Of these, the runs added for the analysis of the band edges (methods run: r²SCAN) used 22 vCPU-minutes.", "A calculation may also rest on runs that weren't added for it."]}}